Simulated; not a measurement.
{"formula": "K3ZrSe3", "space_group": "C2/m", "property": "band gap", "method": {"name": "HSE06, without phonons or spin–orbit coupling, but for the values that name the coupling", "program": "dft", "known_error": "In our tests on 150 semiconductors to which it gave 1 to 4 eV, HSE06 missed the measured gap by 0.3 eV on average, and was up to about 1 eV too narrow in ionic ones."}, "notes": ["Coordinates of k are in the reciprocal axes of the conventional cell."], "structure": {"cell": {"a": 8.866, "b": 13.456, "c": 8.078, "beta": 103.05}, "sites": [["K", "4g", 0, 0.1699, 0], ["K", "4h", 0, 0.2684, 0.5], ["K", "4i", 0.3939, 0, 0.1337], ["Zr", "4i", 0.1607, 0, 0.6387], ["Se", "4i", 0.1178, 0, 0.3061], ["Se", "8j", 0.2023, 0.3449, 0.2215]], "relaxed_in": "r²SCAN+rVV10", "starting_structure": "a guess, made by putting other elements into a known structure and scaling its cell"}, "values": {"band_gap_eV": 1.04, "gap_type": "indirect", "valence_top_at": "zone-boundary point k = (0.5, 0.5, 0)", "conduction_bottom_at": "Γ", "least_direct_gap_eV": 1.12, "least_direct_gap_at": "Γ", "band_gap_with_spin_orbit_eV": 1.03}, "ground_state": {"method": "r²SCAN+rVV10", "program": "dft", "energy_above_hull_meV_per_atom": 48, "band_gap_eV": 0.62, "magnetic_order": "none"}, "notes_on_the_results": {"notes": ["The gap with spin–orbit coupling is HSE06's, less the 0.01 eV that the coupling takes from the gap in r²SCAN on this structure."]}, "run_times": {"this_property": ["HSE06 single point with band energies (14 atoms, 36 k-points, bands at 4 k-points): 16 s on 32 vCPUs (AMD EPYC).", "r²SCAN single point, 2 runs (14 atoms): 7 s (3×3×3 k-mesh) and 16 s (84 k-points) on 4 vCPUs (AMD EPYC).", "r²SCAN single point with band energies, 3 runs (14 atoms, 60 k-points): from 5 s (bands at 15 k-points) to 12 s (bands at 101 k-points) on 16 vCPUs (AMD EPYC), summing to 25 s.", "r²SCAN+SOC single point with band energies (14 atoms, 36 k-points, with a search for the band edges over many further k-points): 12 s on 16 vCPUs (AMD EPYC).", "Together these used 20 vCPU-minutes.", "Of these, the runs added for a study of the band edges with spin–orbit coupling (methods run: r²SCAN, r²SCAN+SOC) used 11 vCPU-minutes.", "A calculation may also rest on runs that weren't added for it."]}}